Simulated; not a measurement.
{"material": "Pnma GdScO₃(110) on P6₃mc GaN(10-10)", "family": "junctions of semiconductors and insulators", "design": {"substrate": "GaN", "film": "GdScO3", "fit": 1}, "method": "One abrupt interface between two stoichiometric slabs in vacuum, at 0 K, with the film strained to the substrate. Indices are on the axes of each space group's standard setting. Each crystal was relaxed beforehand in r²SCAN+rVV10 in VASP. The learned potential PET-MAD ranked its faces and endings, and with D3 chose the arrangement, and but for magnetic metals and some other magnets set the film's thinning and inner displacements and each slab's far face, which DFT holds as they are. r²SCAN+rVV10 in our DFT code (PAW, 480 eV, dipole correction) relaxed up to 6 Å on each side of the interface, and the same atoms of each slab alone, for up to three pairs of endings. The values are those of the pair with the highest work of separation less the cost of its two cuts, which is the potential's less what the bare slabs gain in DFT. Band edges are those of the unstrained bulk crystals in HSE06, plus any spin–orbit shift from r²SCAN in VASP, lined up by the atoms' potentials in each slab's middle, and followed to the interface along any field there.", "check_against_measurements": {"summary": "The valence offsets were compared with published measurements on 103 pairs, whatever face was measured, and the conduction offsets on 40, many of them derived from measured gaps. They were 0.91 and 0.93 eV off (root mean square). Half of the valence offsets were within 0.38 eV, but 19 missed by over 1 eV, and the worst by 3.9 eV. Sorted afterwards, those with a face that is said to be made neutral by a partly filled plane, or with a warning of a field, did no better than predicting no change, and those with a gap of over 6 eV were about 1.2 eV off. The work and the dipole are unchecked. About a fifth of the library was added after this comparison: most of its magnets, ordered alloys and semimetals, every crystal of over 24 atoms, and those with Pr, Nd or a noble gas.", "properties": {"valence offset": {"bar": "missed, with a mean error in a change of 0.92 eV, against a bar of 0.35 and 1.76 for predicting no change", "least_change_taken_as_resolved": "0.95 eV"}, "conduction offset": {"bar": "missed, with a mean error in a change of 0.70 eV, against a bar of 0.35 and 1.42 for predicting no change", "least_change_taken_as_resolved": "0.95 eV"}}}, "known_limit": "Where our DFT code holds a lanthanide's 4f shell in the core, it uses pslibrary's PAW files with an added f projector. That projector was set by agreement with VASP, so a repeat in VASP isn't wholly independent.", "warnings": ["The 4f electrons of Gd are held in the core, as for a trivalent atom, by pslibrary's PAW files with an added f projector that was set by agreement with VASP.", "Nothing tests how far the two crystals would react in time, or whether this interface could be grown. Other faces, endings or oxygen contents can give very different values."], "caution": "Some of these results are doubtful; see the notes after them.", "substrate": {"formula": "GaN", "space_group": "P6_3mc", "lattice_lengths_A": [3.182, 3.182, 5.183], "face": "(10-10)", "cells_in_the_ending": 1, "outer_planes_before_relaxing": "GaN, GaN at 0.9 Å, GaN at 2.8 Å", "on_the_relaxed_bare_face": "each element's outermost atom lies at a depth of 0.0 Å for N and 0.2 Å for Ga", "hse06_gap_eV": 3.2, "r2scan_rvv10_gap_without_spin_orbit_coupling_eV": 2.32, "spin_orbit_coupling_included": true, "bare_ionisation_energy_eV": 6.54, "bare_electron_affinity_eV": 3.34}, "film": {"formula": "GdScO3", "space_group": "Pnma", "lattice_lengths_A": [5.74, 7.91, 5.451], "face": "(110)", "cells_in_the_ending": 1, "outer_planes_before_relaxing": "O₂, GdO at 0.7 Å, Sc₂ at 1.4 Å, GdO at 2.1 Å (the cut goes through a plane of GdO₃, and leaves it partly filled, with O₂)", "on_the_relaxed_bare_face": "each element's outermost atom lies at a depth of 0.0 Å for O, 0.5 Å for Gd and 1.2 Å for Sc", "note": "The lattice lengths are the unstrained crystal's, and the bare levels the strained film's.", "hse06_gap_eV": 6.28, "r2scan_rvv10_gap_without_spin_orbit_coupling_eV": 5.03, "spin_orbit_coupling_included": true, "bare_ionisation_energy_eV": 7.29, "bare_electron_affinity_eV": 1.01}, "fit": "1 cell of GdScO₃(110) on 3 of GaN(10-10), with [001] along [0001], in 49.5 Å² and 164 atoms; the film is strained by −2.3% and −4.9% in the plane and +2.7% along its normal", "values": {"valence_offset_eV": -1.15, "conduction_offset_eV": 1.94, "work_of_separation_J_per_m2": 2.06, "shortest_distance_across_A": 1.89, "interface_dipole_eV": -0.4, "alignment": "straddling (type I), with the lower conduction edge in GaN and the higher valence edge in GaN"}, "standard_errors": {}, "definitions": {"valence_offset_eV": "The film's valence edge less the substrate's.", "conduction_offset_eV": "The film's conduction edge less the substrate's.", "work_of_separation_J_per_m2": "The energy to part the interface into two relaxed slabs, with the film still strained.", "shortest_distance_across_A": "The shortest distance between an atom of the substrate and one of the film.", "interface_dipole_eV": "How far joining raises the film's levels against the substrate's, from where a common vacuum level puts them."}, "search": ["the learned potential PET-MAD, with D3's dispersion, relaxed 32 placings of 2 pairs of endings, and has a work of separation of 2.08 J/m² for this one", "GaN ends, before relaxing and in one cell of its face, in GaN, GaN at 0.9 Å, GaN at 2.8 Å", "GdScO₃ ends, before relaxing and in one cell of its face, in O₂, GdO at 0.7 Å, Sc₂ at 1.4 Å, GdO at 2.1 Å (the cut goes through a plane of GdO₃, and leaves it partly filled, with O₂)", "the potential has no spin, and was given Y in place of Gd"], "other_endings": ["in the same DFT with GdScO₃ ending in Gd, O₂ at 0.4 Å, O at 0.9 Å, Sc₂ at 1.5 Å (the cut goes through a plane of GdO₄, and leaves it partly filled, with O₂), which ranks 0.45 J/m² behind: valence offset −0.70 eV, conduction offset +2.38 eV, dipole −1.74 eV and work of separation 1.47 J/m², with a bare ionisation energy of 5.51 eV for GdScO₃ and O–Ga nearest across (its joined cell's furthest atom, of Sc, moved 1.06 Å)"], "bonding": "shortest distance across 1.89 Å (O–Ga, the film's atom first); contacts within 1.17 times their covalent radii and 0.7 Å of both atoms' shortest: O–Ga 6.1 per nm² at 1.89–1.91 Å, Sc–N 2.0 per nm² at 2.16 Å, Gd–N 4.0 per nm² at 2.32–2.84 Å, Gd–Ga 2.0 per nm² at 2.86 Å", "structure": {"cell_A": [[0.0, 5.183, 0.0], [-9.547, 0.0, 0.0], [0.0, 0.0, 51.2]], "symbols": "Ga N Ga N Ga N Ga N Ga N Ga N Ga N Ga N Ga N Ga N Ga N Ga N Ga N Ga N Ga N Ga N Ga N Ga N Ga N Ga N Ga N Ga N Ga N Ga N Ga N Ga N Ga N Ga N Ga N Ga N Ga N Ga N Ga N Ga N Ga N Ga N Ga N Ga N Ga N Ga N Ga N Ga N O O Gd O Sc Sc O Gd O O O O Gd O Sc Sc O Gd O O O O Gd O Sc Sc O Gd O O O O Gd O Sc Sc O Gd O O O O Gd O Sc Sc O Gd O O O O Gd O Sc Sc O Gd O O O O Gd O Sc Sc O Gd O O O O Gd O Sc Sc O Gd O O", "substrate_atoms": 84, "positions_from_the_learned_potential_A": [[-3.18, 5.01, 6.93], [-3.18, 3.22, 6.67], [-4.77, 2.61, 7.47], [-4.77, 0.66, 7.54], [-4.77, 5.16, 9.44], [-4.77, 3.22, 9.39], [-6.36, 2.61, 10.3], [-6.37, 0.65, 10.31], [-3.18, 5.18, 12.15], [-3.18, 3.23, 12.15], [-4.77, 2.59, 13.07], [-4.77, 0.64, 13.07], [-4.77, 5.18, 14.9], [-4.77, 3.23, 14.9], [-6.36, 2.59, 15.82], [-6.36, 0.64, 15.82], [-3.18, 5.18, 17.66], [-3.18, 3.23, 17.66], [-4.77, 2.59, 18.58], [-4.77, 0.64, 18.58], [-4.82, 0.01, 20.41], [-4.8, 3.24, 20.43], [-6.38, 2.6, 21.39], [-6.36, 0.63, 21.42], [-3.23, 0.04, 23.02], [-3.18, 3.26, 23.14], [-4.77, 2.61, 24.06], [-4.65, 0.7, 24.19], [-0.0, 5.01, 6.93], [-9.55, 3.22, 6.67], [-1.59, 2.61, 7.47], [-1.59, 0.66, 7.54], [-1.59, 5.16, 9.44], [-1.59, 3.22, 9.39], [-3.18, 2.61, 10.3], [-3.18, 0.65, 10.31], [-0.0, 5.18, 12.15], [-0.0, 3.23, 12.15], [-1.59, 2.59, 13.07], [-1.59, 0.64, 13.07], [-1.59, 5.18, 14.9], [-1.59, 3.23, 14.9], [-3.18, 2.59, 15.82], [-3.18, 0.64, 15.82], [-0.0, 5.18, 17.66], [-0.0, 3.23, 17.66], [-1.59, 2.59, 18.58], [-1.59, 0.64, 18.58], [-1.58, 5.18, 20.39], [-1.59, 3.23, 20.4], [-3.19, 2.61, 21.29], [-3.19, 0.66, 21.24], [-9.53, 5.12, 23.09], [-0.01, 3.18, 23.13], [-1.58, 2.42, 23.93], [-1.58, 0.52, 23.95], [-6.37, 5.01, 6.93], [-6.36, 3.22, 6.67], [-7.95, 2.61, 7.47], [-7.96, 0.66, 7.54], [-7.96, 5.16, 9.44], [-7.96, 3.22, 9.39], [-9.55, 2.61, 10.3], [-0.0, 0.65, 10.31], [-6.36, 5.18, 12.15], [-6.36, 3.23, 12.15], [-7.96, 2.59, 13.07], [-7.96, 0.64, 13.07], [-7.96, 5.18, 14.9], [-7.96, 3.23, 14.9], [-9.55, 2.59, 15.82], [-9.55, 0.64, 15.82], [-6.36, 5.18, 17.66], [-6.36, 3.23, 17.66], [-7.96, 2.59, 18.58], [-7.96, 0.64, 18.58], [-7.92, 5.18, 20.42], [-7.94, 3.23, 20.42], [-9.54, 2.57, 21.29], [-9.53, 0.62, 21.29], [-6.33, 0.03, 23.35], [-6.41, 3.24, 23.27], [-8.02, 2.53, 24.13], [-8.02, 0.6, 24.15], [-3.05, 3.96, 44.53], [-1.32, 1.33, 44.01], [-3.42, 1.98, 44.01], [-5.42, 0.8, 43.88], [-6.53, 2.18, 43.09], [-1.82, 4.72, 43.27], [-8.02, 3.47, 42.81], [-0.14, 2.07, 42.29], [-4.82, 2.85, 42.32], [-3.17, 0.52, 42.07], [-2.02, 3.12, 41.89], [-0.38, 0.03, 41.73], [-5.17, 4.94, 41.85], [-7.16, 1.05, 41.57], [-8.19, 4.53, 40.97], [-3.45, 2.13, 40.82], [-9.22, 2.94, 40.23], [-1.59, 4.52, 39.99], [-6.41, 3.93, 40.07], [-4.9, 1.08, 39.78], [-3.6, 3.68, 39.55], [-2.06, 1.4, 39.44], [-6.93, 1.89, 39.37], [-8.78, 0.36, 39.14], [-0.31, 2.03, 38.52], [-5.08, 4.62, 38.53], [-1.36, 3.66, 37.9], [-3.27, 2.15, 37.66], [-8.1, 2.69, 37.58], [-6.53, 0.38, 37.37], [-5.29, 3.0, 37.28], [-3.69, 0.08, 37.09], [-8.54, 4.75, 37.0], [-0.9, 1.09, 36.76], [-1.96, 4.62, 36.14], [-6.73, 2.03, 36.14], [-3.02, 2.97, 35.52], [-4.92, 4.49, 35.28], [-0.23, 3.98, 35.19], [-8.17, 1.05, 35.0], [-6.93, 3.67, 34.91], [-5.36, 1.37, 34.7], [-0.64, 1.91, 34.62], [-2.55, 0.4, 34.38], [-3.6, 2.03, 33.75], [-8.38, 4.62, 33.75], [-4.65, 3.66, 33.13], [-6.57, 2.15, 32.89], [-1.85, 2.69, 32.81], [-0.27, 0.38, 32.6], [-8.58, 3.0, 32.51], [-6.98, 0.08, 32.32], [-2.29, 4.75, 32.23], [-4.19, 1.09, 31.99], [-5.25, 4.62, 31.37], [-0.48, 2.03, 31.37], [-6.26, 2.9, 30.8], [-8.19, 4.49, 30.5], [-3.5, 4.04, 30.45], [-1.96, 0.99, 30.39], [-0.64, 3.7, 30.1], [-8.74, 1.33, 29.79], [-3.89, 1.99, 30.01], [-5.86, 0.28, 29.61], [-6.91, 1.92, 29.04], [-2.05, 4.69, 29.03], [-7.84, 3.61, 28.44], [-0.16, 2.44, 27.81], [-5.12, 2.58, 28.24], [-3.62, 0.24, 27.62], [-2.35, 2.8, 28.28], [-0.81, 0.08, 27.22], [-5.77, 4.54, 27.55], [-7.34, 0.89, 27.21], [-8.61, 5.11, 26.09], [-3.64, 2.16, 26.94], [-8.5, 3.16, 25.85], [-2.57, 4.74, 25.74], [-4.58, 3.49, 25.76], [-1.87, 2.67, 25.79]], "relaxed_positions_A": [[-3.18, 5.01, 6.93], [-3.18, 3.22, 6.67], [-4.77, 2.61, 7.47], [-4.77, 0.66, 7.54], [-4.77, 5.16, 9.44], [-4.77, 3.22, 9.39], [-6.36, 2.61, 10.3], [-6.37, 0.65, 10.31], [-3.18, 5.18, 12.15], [-3.18, 3.23, 12.15], [-4.77, 2.59, 13.07], [-4.77, 0.64, 13.07], [-4.77, 5.18, 14.9], [-4.77, 3.23, 14.9], [-6.36, 2.59, 15.82], [-6.36, 0.64, 15.82], [-3.18, 5.18, 17.66], [-3.18, 3.23, 17.66], [-4.77, 2.59, 18.58], [-4.77, 0.64, 18.58], [-4.81, 0.01, 20.41], [-4.79, 3.24, 20.43], [-6.37, 2.59, 21.39], [-6.35, 0.64, 21.42], [-3.21, 0.03, 23.03], [-3.16, 3.25, 23.15], [-4.77, 2.6, 24.06], [-4.64, 0.69, 24.18], [-0.0, 5.01, 6.93], [-9.55, 3.22, 6.67], [-1.59, 2.61, 7.47], [-1.59, 0.66, 7.54], [-1.59, 5.16, 9.44], [-1.59, 3.22, 9.39], [-3.18, 2.61, 10.3], [-3.18, 0.65, 10.31], [0.0, 5.18, 12.15], [0.0, 3.23, 12.15], [-1.59, 2.59, 13.07], [-1.59, 0.64, 13.07], [-1.59, 5.18, 14.9], [-1.59, 3.23, 14.9], [-3.18, 2.59, 15.82], [-3.18, 0.64, 15.82], [0.0, 5.18, 17.66], [0.0, 3.23, 17.66], [-1.59, 2.59, 18.58], [-1.59, 0.64, 18.58], [-1.57, 5.17, 20.39], [-1.58, 3.23, 20.4], [-3.19, 2.61, 21.3], [-3.18, 0.66, 21.24], [-9.51, 5.12, 23.09], [-0.0, 3.17, 23.14], [-1.57, 2.41, 23.96], [-1.56, 0.51, 23.97], [-6.37, 5.01, 6.93], [-6.36, 3.22, 6.67], [-7.95, 2.61, 7.47], [-7.96, 0.66, 7.54], [-7.96, 5.16, 9.44], [-7.96, 3.22, 9.39], [-9.55, 2.61, 10.3], [-0.0, 0.65, 10.31], [-6.36, 5.18, 12.15], [-6.36, 3.23, 12.15], [-7.96, 2.59, 13.07], [-7.96, 0.64, 13.07], [-7.96, 5.18, 14.9], [-7.96, 3.23, 14.9], [-9.55, 2.59, 15.82], [-9.55, 0.64, 15.82], [-6.36, 5.18, 17.66], [-6.36, 3.23, 17.66], [-7.96, 2.59, 18.58], [-7.96, 0.64, 18.58], [-7.91, 5.18, 20.43], [-7.93, 3.23, 20.42], [-9.53, 2.57, 21.3], [-9.53, 0.62, 21.28], [-6.31, 0.03, 23.35], [-6.39, 3.25, 23.25], [-8.0, 2.55, 24.14], [-8.0, 0.62, 24.13], [-3.11, 3.93, 44.61], [-1.38, 1.3, 44.09], [-3.48, 1.95, 44.09], [-5.48, 0.76, 43.96], [-6.59, 2.14, 43.16], [-1.88, 4.69, 43.35], [-8.07, 3.43, 42.89], [-0.2, 2.03, 42.37], [-4.88, 2.82, 42.4], [-3.22, 0.49, 42.15], [-2.08, 3.09, 41.97], [-0.43, -0.0, 41.81], [-5.23, 4.9, 41.93], [-7.21, 1.01, 41.65], [-8.24, 4.49, 41.04], [-3.5, 2.1, 40.9], [-9.28, 2.91, 40.3], [-1.65, 4.49, 40.07], [-6.47, 3.89, 40.15], [-4.96, 1.05, 39.86], [-3.66, 3.64, 39.63], [-2.11, 1.37, 39.52], [-6.99, 1.86, 39.45], [-8.84, 0.33, 39.21], [-0.36, 1.99, 38.6], [-5.14, 4.58, 38.6], [-1.41, 3.63, 37.98], [-3.33, 2.11, 37.74], [-8.15, 2.66, 37.66], [-6.58, 0.35, 37.45], [-5.34, 2.97, 37.36], [-3.74, 0.05, 37.17], [-8.6, 4.71, 37.08], [-0.95, 1.05, 36.84], [-2.01, 4.58, 36.22], [-6.79, 1.99, 36.22], [-3.07, 2.94, 35.6], [-4.97, 4.46, 35.36], [-0.28, 3.94, 35.27], [-8.23, 1.02, 35.07], [-6.99, 3.64, 34.99], [-5.42, 1.33, 34.78], [-0.7, 1.87, 34.7], [-2.61, 0.36, 34.46], [-3.66, 1.99, 33.83], [-8.43, 4.58, 33.83], [-4.71, 3.63, 33.21], [-6.62, 2.11, 32.97], [-1.9, 2.66, 32.89], [-0.33, 0.35, 32.68], [-8.64, 2.97, 32.59], [-7.03, 0.05, 32.4], [-2.35, 4.71, 32.31], [-4.25, 1.05, 32.07], [-5.31, 4.58, 31.45], [-0.53, 1.99, 31.45], [-6.29, 2.87, 30.84], [-8.24, 4.45, 30.56], [-3.58, 4.03, 30.48], [-1.99, 0.96, 30.42], [-0.72, 3.64, 30.15], [-8.79, 1.34, 29.88], [-3.97, 1.94, 30.04], [-5.94, 0.23, 29.66], [-6.98, 1.88, 29.1], [-2.13, 4.66, 29.07], [-7.88, 3.59, 28.5], [-0.2, 2.42, 27.89], [-5.22, 2.52, 28.21], [-3.7, 0.22, 27.67], [-2.45, 2.78, 28.3], [-0.87, 0.0, 27.28], [-5.9, 4.51, 27.54], [-7.55, 0.9, 27.28], [-8.73, 5.15, 26.05], [-3.71, 2.12, 26.96], [-8.42, 3.24, 25.85], [-2.61, 4.71, 25.78], [-4.62, 3.45, 25.76], [-1.88, 2.62, 25.82]], "largest_force_eV_per_A": 0.064}, "notes_on_the_results": {"warnings": ["In the slab of GdScO₃, the elements' potentials have shifted from the bulk's by amounts that differ by 0.41 eV, and their mean places its edges.", "GdScO₃'s bare levels, and so the dipole, are those of its partly filled plane, and may be far from a real surface's. So may the line-up, where the crystals hardly bond.", "The joined cell has rearranged, moving an atom of O in GdScO₃ by 1.5 Å, and another search could end elsewhere."]}, "run_times": ["structure search with the learned potential PET-MAD and D3 (164 atoms): 645 s on 16 vCPUs (AMD EPYC).", "r²SCAN+rVV10 potentials and edges of a bulk crystal in our DFT code (4 atoms): 6 s on 16 vCPUs (Intel Xeon).", "HSE06 band edges of a bulk crystal in our DFT code (4 atoms): 9 s on 16 vCPUs (Intel Xeon).", "r²SCAN+rVV10 potentials and edges of a bulk crystal in our DFT code (20 atoms): 10 s on 16 vCPUs (AMD EPYC).", "HSE06 band edges of a bulk crystal in our DFT code (20 atoms): 62 s on 60 vCPUs (AMD EPYC).", "r²SCAN+rVV10 relaxation of a slab in our DFT code, 4 runs (80 to 164 atoms): 224 to 3,746 s each on 16 vCPUs (AMD EPYC).", "r²SCAN+rVV10 single point of a slab in our DFT code, 4 runs (80 to 164 atoms): 65 to 592 s each on 16 vCPUs (AMD EPYC, Intel Xeon).", "r²SCAN+rVV10 relaxation of a slab in our DFT code (84 atoms): 67 s on 16 vCPUs (Intel Xeon).", "r²SCAN+rVV10 single point of a slab in our DFT code (84 atoms): 26 s on 16 vCPUs (AMD EPYC)."]}